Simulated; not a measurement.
{"formula": "Ba7Ge3N2", "space_group": "Cmmm", "property": "magnetic ground state among collinear orders", "method": {"name": "r²SCAN", "program": "dft", "known_error": "On metals with no moment on V to Ni or in an f shell in our tests, it told rightly whether a magnet has a net moment or is an antiferromagnet in 4 of 7, gave moments to 7 of 18 that have no magnetic order, and made weak magnets' moments several times too large. Its competing phases and elements may have used any of our builds. Put on one zero, their energies agreed within 0.13 meV per atom in nine of ten, but about one magnetic run in fifty ended in another state."}, "structure": {"cell": {"a": 5.171, "b": 26.451, "c": 5.544}, "sites": [["Ba", "2a", 0, 0, 0], ["Ba", "4i", 0, 0.2046, 0], ["Ba", "4i", 0, 0.4094, 0], ["Ba", "4j", 0, 0.112, 0.5], ["Ge", "2c", 0.5, 0, 0.5], ["Ge", "4j", 0, 0.2825, 0.5], ["N", "4i", 0, 0.1095, 0]], "relaxed_in": "r²SCAN", "starting_structure": "a guess, made by putting other elements into a known structure and scaling its cell"}, "values": {"magnetic_order": "none", "kind_of_order_is_decided_in_this_method": true, "net_moment_μB_per_formula_unit": 0.0}, "ground_state": {"method": "r²SCAN", "program": "dft", "energy_above_hull_meV_per_atom": 111}, "notes_on_the_results": {"notes": ["No moments survive from a start with parallel spins."]}}